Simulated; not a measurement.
{"formula": "Ta2Nb9", "space_group": "C2/m", "property": "Bader charges", "method": {"name": "r²SCAN, with Bader's analysis of the density", "program": "our DFT code", "known_error": "In our tests on over 100 crystals, our DFT code's and VASP's mean charges of an element differed by 0.01 e in the median, and by about 0.3 e at most, in perchlorates, where our DFT code's match a calculation with all the electrons."}, "notes": ["A Bader charge is not an oxidation state: in a salt it's usually smaller, and in an alloy it also counts how the atoms share the space.", "Our own script averages the atoms' charges, and gives any maximum of the density on a bond between two like atoms of a non-metal or metalloid to those atoms.", "Electrons between the atoms, as in an electride, count as an atom's unless the density has a maximum there.", "The values leave out spin–orbit coupling."], "structure": {"cell": {"a": 13.621, "b": 4.685, "c": 7.17, "beta": 119.93}, "sites": [["Ta", "4i", 0.2717, 0, 0.3653], ["Nb", "2a", 0, 0, 0], ["Nb", "4i", 0.0906, 0, 0.4547], ["Nb", "4i", 0.1826, 0, 0.9057], ["Nb", "4i", 0.3647, 0, 0.8214], ["Nb", "4i", 0.4556, 0, 0.2749]], "relaxed_in": "r²SCAN", "starting_structure": "a guess, made by putting other elements into another crystal's structure, and relaxing or resizing it with learned potentials"}, "values": {"mean_charges_e": {"Ta": -0.15, "Nb": 0.03}, "mean_basin_volumes_Å3": {"Ta": 19.2, "Nb": 17.8}}, "ground_state": {"method": "r²SCAN", "program": "our DFT code", "energy_above_hull_meV_per_atom": 2, "magnetic_order": "none"}, "run_times": {"this_property": ["Our DFT code, r²SCAN single point with Bader charges (11 atoms, 525 k-points): 16 s on 16 vCPUs (AMD EPYC)."]}}